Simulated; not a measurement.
{"formula": "SrI2·6H2O", "space_group": "P321", "property": "orbital make-up of the electronic states", "method": {"name": "r²SCAN+rVV10, with Löwdin's projections of the states", "program": "our DFT code", "known_error": "In our tests on 61 crystals, our DFT code and VASP agreed within 0.05 eV on a centre and 1 point on a share nine times in ten, but another choice of orbitals often changes a share by 10 to 60% of itself, and typically moves a centre by 0.1 eV, or by 0.3 for an early metal's d and 0.7 for a metal's p."}, "notes": ["Our DFT code projects the states on free atoms' orbitals, made orthogonal by Löwdin's method, and our own script averages over energy, so counts and shares are approximate.", "A shell's centre is the mean energy of the middle 80% of its filled states, over all its element's atoms, and its marks are the means around their 10% and 90% points. Its count includes its share of the bonds, so a formally empty shell has one too.", "What a shell has below the lowest energy that is counted, as in the 2s bands of N, O and F, is left out, so its count can be short.", "Energies are from the valence-band top, and states are counted down to −12 eV. A shell may have gaps between its marks, so its centre is a mean and needn't be a level. Weight in a distant band can pull a mark far out, and the centre too.", "The shares of the highest filled and the lowest empty state are means over any states that are degenerate with them. Those within 0.3 eV can differ, since a flatter band nearby can outweigh that state.", "The empty d shell of Sr is projected on for the shares, and not for the counts.", "The d shell of Sr is wide enough to take in part of the neighbours' states, so its weight in the filled states can be too high.", "These states are calculated without spin–orbit coupling, which would split I 5p.", "The remaining notes are on the crystal's structure and ground state.", "The gap in r²SCAN+rVV10 is typically 20 to 30% too narrow, by our tests.", "With spin–orbit coupling a gap in r²SCAN+rVV10 is usually too narrow, so it needn't be nearer the real one than the gap without."], "caution": "Some of these results are doubtful; see the notes after them.", "structure": {"cell": {"a": 8.522, "c": 4.193}, "sites": [["Sr", "1a", 0, 0, 0], ["O", "3e", 0.2986, 0, 0], ["O", "3f", 0.7989, 0, 0.5], ["H", "6g", 0.0912, 0.4136, 0.909], ["H", "6g", 0.1035, 0.7801, 0.4775], ["I", "2d", "1/3", "2/3", 0.5472]], "relaxed_in": "r²SCAN+rVV10", "starting_structure": "a guess, made by putting other elements into another crystal's structure, and relaxing or resizing it with learned potentials"}, "values": {"filled_shells": {"O 2p": {"electrons_per_atom": 5.0, "centre_eV": -5.28, "lower_mark_eV": -8.7, "upper_mark_eV": -2.7}, "H 1s": {"electrons_per_atom": 0.4, "centre_eV": -8.04, "lower_mark_eV": -9.4, "upper_mark_eV": -4.0}, "I 5p": {"electrons_per_atom": 5.6, "centre_eV": -1.1, "lower_mark_eV": -1.8, "upper_mark_eV": -0.4}}, "shares_within_0.3_eV_of_the_valence_band_top_percent": {"I 5p": 96, "O 2p": 2, "H 1s": 1, "the rest": 1}, "shares_within_0.3_eV_of_the_conduction_band_bottom_percent": {"H 1s": 40, "O 2p": 3, "I 5p": 1, "Sr 4d": 1, "the rest": 55}, "shares_of_the_highest_filled_state_percent": {"I 5p": 96, "O 2p": 3, "H 1s": 1}, "shares_of_the_lowest_empty_state_percent": {"H 1s": 39, "O 2p": 2, "Sr 4d": 1, "the rest": 58}}, "ground_state": {"method": "r²SCAN+rVV10", "program": "our DFT code", "energy_above_hull_meV_per_atom": 0, "magnetic_order": "none"}, "notes_on_the_results": {"notes": ["The rest of the states lies in shells that aren't named, such as most elements' outer s, or in no orbital, as between the atoms. At the conduction-band bottom it is so large that the named shells are a poor description. Most metals' empty p shells aren't projected on, so their neighbours' counts and shares take in part of that weight."]}, "run_times": {"this_property": ["Our DFT code, r²SCAN+rVV10 single point with density of states, 2 runs (21 atoms, 96 k-points, 832-point k-mesh for the density of states): 31 s each on 16 vCPUs (Intel Xeon).", "Of these, the runs added for the analysis of the shells (methods run: r²SCAN+rVV10) used 8.3 vCPU-minutes.", "Of these, the runs added for the analysis of the band edges (methods run: r²SCAN+rVV10) used 8.3 vCPU-minutes.", "A calculation may also rest on runs that weren't added for it."]}}